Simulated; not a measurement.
{"series": "Adsorption of the hydrides of Si, P, S and Cl on β-Si₃N₄(0001) with 6.0 F and 6.0 NH per nm², beyond DFT", "what_changes": "the element", "about": "These values are gathered from the members' own records, and the series may have further members that aren't given here. A pair of members is compared in the methods that have both. The methods disagree on it if two put it in opposite orders, each by more than any stated margin, and it's otherwise too close to tell if one is within that margin. Signs are counted likewise. A percentage is null where the mean size is within the margin. Agreement between methods doesn't show that they're right.", "quantities": [{"quantity": "adsorption energy, in eV", "methods_and_checks": ["Plane-wave PAW DFT, with one adsorbate in a periodic slab's cell. A learned potential proposed the poses, r²SCAN+rVV10 relaxed the best, and the other functionals took its lowest structure, which they relaxed again on metals and left as it was elsewhere, so another form may be lower in them. Each value is for the lowest structure found in which the adsorbate stays whole, counted from the clean slab and the free adsorbate, and is negative for binding. A member that reacted in every start, or in effect in its lowest structure, is missing. Reactions weren't searched for and no barrier was calculated, so a member with no remark on a lower product may be only metastable too. Members can also differ in their cell, as each one's coverage shows, and unlike surfaces in their slab's thickness and in how fully they're ended. The methods beyond DFT are single points on r²SCAN+rVV10's structures. The RPA takes the whole slab and PBEsol's orbitals, and rSE adds renormalised single excitations. A CCSD(T)-corrected value is RPA+rSE's on the slab, or failing that r²SCAN+rVV10's, plus CCSD(T)'s difference from it on a capped cluster."], "members": [{"member": "SiH4", "note": "0.7 per nm²; no bond to the surface; in r²SCAN+rVV10 its class is unchecked against measurements; in CCSD(T) its class is unchecked against measurements", "CCSD(T)-corrected": -0.22, "RPA+rSE": -0.24, "RPA": -0.16, "r²SCAN+rVV10": -0.26, "rev-vdW-DF2": -0.23, "RPBE-D3": -0.25, "HSE06-D3": -0.31, "ωB97M-V": -0.29}, {"member": "H2S", "note": "0.7 per nm²; no bond to the surface; in r²SCAN+rVV10 its class is unchecked against measurements; in CCSD(T) its class is unchecked against measurements", "CCSD(T)-corrected": -0.26, "RPA+rSE": -0.28, "RPA": -0.21, "r²SCAN+rVV10": -0.3, "rev-vdW-DF2": -0.27, "RPBE-D3": -0.28, "HSE06-D3": -0.33, "ωB97M-V": -0.31}, {"member": "HCl", "note": "0.7 per nm²; hydrogen-bonded; in r²SCAN+rVV10 its class is unchecked against measurements; in CCSD(T) its class is unchecked against measurements", "CCSD(T)-corrected": -0.23, "RPA+rSE": -0.24, "RPA": -0.17, "r²SCAN+rVV10": -0.26, "rev-vdW-DF2": -0.22, "RPBE-D3": -0.23, "HSE06-D3": -0.28, "ωB97M-V": -0.25}], "agreement": {"margin": 0.05, "all methods": {"on_each_member's_sign": {"agree": 3, "disagree": 0}, "on_each_pair's_order": {"agree": 0, "disagree": 0, "too_close_to_tell": 3}}, "RPA+rSE against CCSD(T)-corrected": {"on_each_member's_sign": {"agree": 3, "disagree": 0}, "on_each_pair's_order": {"agree": 0, "disagree": 0, "too_close_to_tell": 3}, "mean_difference": -0.0167, "mean_absolute_difference_as_percent_of_the_mean_size": 7.0, "mean_absolute_difference_in_changes_between_members_as_percent_of_their_mean_size": null}, "RPA against CCSD(T)-corrected": {"on_each_member's_sign": {"agree": 3, "disagree": 0}, "on_each_pair's_order": {"agree": 0, "disagree": 0, "too_close_to_tell": 3}, "mean_difference": 0.0567, "mean_absolute_difference_as_percent_of_the_mean_size": 23.9, "mean_absolute_difference_in_changes_between_members_as_percent_of_their_mean_size": null}, "r²SCAN+rVV10 against CCSD(T)-corrected": {"on_each_member's_sign": {"agree": 3, "disagree": 0}, "on_each_pair's_order": {"agree": 0, "disagree": 0, "too_close_to_tell": 3}, "mean_difference": -0.0367, "mean_absolute_difference_as_percent_of_the_mean_size": 15.5, "mean_absolute_difference_in_changes_between_members_as_percent_of_their_mean_size": null}, "rev-vdW-DF2 against CCSD(T)-corrected": {"on_each_member's_sign": {"agree": 3, "disagree": 0}, "on_each_pair's_order": {"agree": 0, "disagree": 0, "too_close_to_tell": 3}, "mean_difference": -0.00333, "mean_absolute_difference_as_percent_of_the_mean_size": 4.2, "mean_absolute_difference_in_changes_between_members_as_percent_of_their_mean_size": null}, "RPBE-D3 against CCSD(T)-corrected": {"on_each_member's_sign": {"agree": 3, "disagree": 0}, "on_each_pair's_order": {"agree": 0, "disagree": 0, "too_close_to_tell": 3}, "mean_difference": -0.0167, "mean_absolute_difference_as_percent_of_the_mean_size": 7.0, "mean_absolute_difference_in_changes_between_members_as_percent_of_their_mean_size": null}, "HSE06-D3 against CCSD(T)-corrected": {"on_each_member's_sign": {"agree": 3, "disagree": 0}, "on_each_pair's_order": {"agree": 0, "disagree": 0, "too_close_to_tell": 3}, "mean_difference": -0.07, "mean_absolute_difference_as_percent_of_the_mean_size": 29.6, "mean_absolute_difference_in_changes_between_members_as_percent_of_their_mean_size": null}, "ωB97M-V against CCSD(T)-corrected": {"on_each_member's_sign": {"agree": 3, "disagree": 0}, "on_each_pair's_order": {"agree": 0, "disagree": 0, "too_close_to_tell": 3}, "mean_difference": -0.0467, "mean_absolute_difference_as_percent_of_the_mean_size": 19.7, "mean_absolute_difference_in_changes_between_members_as_percent_of_their_mean_size": null}}}]}